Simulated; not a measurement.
{"reaction": "Sn(N(CH3)2)4 + H → Sn(CH3NCH2)(N(CH3)2)3 + H2", "what": "Abstraction in the gas: H takes H from C.", "about": "One reaction of two uncharged molecules in the gas. The first is a precursor for atomic layer or chemical vapour deposition, a fragment of one or the product of its earlier exchanges, and the other a co-reactant, etchant, by-product or radical that it may meet. Such reactions run where doses overlap, and are only analogues of those on a surface. The reaction was listed by rule, so the same pair may react faster in another way, and its molecules may never have been made. Each is taken as a monomer, though some, such as BH3 and many of Al's, dimerise. Formulas show which atoms are joined, and no multiple bonds.", "method": {"program": "PySCF 2.15.1, in Gaussian basis sets with density fitting. Elements beyond Kr have scalar-relativistic core potentials, and lighter ones no relativity.", "search": "The learned potential OrbMol-v2 searched each molecule's shapes, conformers and spins. It sought the path from random guesses with the bonds half made, and by drawing the free molecules together, and followed each saddle down on both sides. Isomers of one complex are taken to interconvert freely.", "structures": "The lowest few forms of each molecule and the lowest path's saddles were relaxed in ωB97X-D3(BJ), in def2-TZVP with def2-SVP on C and H. So were that path's intermediates, and the reactants' complex and the deepest one where the potential binds them by over 34 kJ/mol, in one whole spin. That functional also gave the harmonic vibrations (by finite differences), the dipoles, the Mayer bond orders and the Hirshfeld charges, whose free atoms are spherical, spin-restricted Hartree–Fock ones.", "energies": "Single points on those structures in def2-TZVPD, with no counterpoise correction. ωB97M-V is the main method, and each molecule has the spin that is lowest in it. Open shells are unrestricted, and so is a singlet saddle, pair's complex or molecule with a partly filled d shell, where ωB97X-D3(BJ) finds that lower. Those states were tested for stability only in that functional, from which the others start. The d⁰ molecules of Cr, Ru and Os were tested too, unless a doubt says otherwise, but are taken as open shells only where all four functionals prefer that by 8 kJ/mol or more, since exact exchange favours it. Other singlet molecules are restricted and untested. r²SCAN has no exact exchange, and usually puts barriers too low. Spin–orbit coupling is left out, but for the levels of free O, OH and halogen atoms, which are from separate first-order PBE0 runs in our DFT code.", "thermal_terms": "Ideal gases at 1 bar, of rigid rotors with unscaled harmonic vibrations, each in one conformer. The entropy of modes under about 100 cm⁻¹ is damped by Grimme's formula. All the methods share these terms.", "rates": "Transition-state theory from the free reactants over each saddle, with Eckart's tunnelling. That is in series with their meeting, as hard spheres 5 Å across, and with the products' parting, by detailed balance with such a meeting (or for a single product, with its falling apart at kT/h). They're forward rates, in the limit of high pressure, with any complex in a steady state. An error of 10 kJ/mol changes one eightfold at 300 °C. The shared entropies' error can be tenfold too, and isn't in the spread."}, "known_errors": ["Against measurements on small molecules, ωB97M-V missed three of our five marks. Its reaction enthalpies are off by 7 kJ/mol on average (8%) in 27 cases with no transition metal, which passed, and by 20 (24%) in 14 with one, which missed. Its 16 rates of abstraction are off threefold on average, which passed. Its 12 other rates are off twentyfold, and their changes between like cases by 106%, which missed. The worst are its only two of transition metals: Ti(NMe2)4 with NH3 is ten million times too slow, for no known reason, and Fe(CO)4 with H2, which changes spin, 20,000 times too fast. Its 20 activation energies are off by 7 kJ/mol (42%), which missed. In that order CCSD(T), which lacks that Ti case, is off by 6%, 16%, elevenfold, eightfold and 21%. Four more cases have no calculated rate. Nearly all the rates are of silanes and germanes, and none is of Mo, W, Ru, Rh or Ir, nor of an exchange between centres, a silylation, an addition to an oxo or a transfer of O.", "In 47 random cases with a rate, most of them small, a separate search from other random starts gave one over ten times higher in 1 (2%), by 300,000 times, and over ten times lower in 2.", "DFT refines only the potential's lowest saddle for a stage, unless that fails. "], "molecules": {"Sn(N(CH3)2)4": {"spin": "singlet", "reacting_bonds": ["C–H 1.11 Å, order 0.95"], "charges_e": ["Sn +0.66", "C -0.07"], "dipole_D": 0.01, "symmetry_number": 4}, "H": {"spin": "doublet", "dipole_D": 0.0, "symmetry_number": 1}, "Sn(CH3NCH2)(N(CH3)2)3": {"spin": "doublet", "charges_e": ["Sn +0.67"], "dipole_D": 1.16, "symmetry_number": 1}, "H2": {"spin": "singlet", "reacting_bonds": ["H–H 0.76 Å, order 1.00"], "dipole_D": 0.0, "symmetry_number": 2}}, "reaction_enthalpy_at_298_K_kJ_mol": {"ωB97M-V": -57.0, "PW6B95-D3(BJ)": -62.4, "PBE0-D3(BJ)": -53.4, "r²SCAN-D4": -70.8, "range": "17.4 kJ/mol, 29% of their mean size", "signs": "agree"}, "of_which_zero_point_kJ_mol": -9.7, "reaction_entropy_at_298_K_J_mol_K": 41.0, "ωB97M-V_reaction_free_energy_at_1_bar_kJ_mol": {"100 °C": -72.5, "200 °C": -77.0, "300 °C": -81.7, "400 °C": -86.5}, "paths": [{"whole_spin": "doublet", "tries": 224, "path": "The lowest found. A lower one may exist.", "stages": [{"saddle_between": "the reactants' complex and the products' complex, by descents on the potential, whose saddle is like this one", "imaginary_mode_cm-1": "1044i", "enthalpy_over_the_free_reactants_at_298_K_kJ_mol": {"ωB97M-V": 8.0, "PW6B95-D3(BJ)": -3.3, "PBE0-D3(BJ)": -7.0, "r²SCAN-D4": -24.0, "range": "32.0 kJ/mol, 303% of their mean size", "signs": "differ"}, "of_which_zero_point_kJ_mol": -4.9, "entropy_at_298_K_J_mol_K": -83.6, "parting": ["C–H 1.25 Å, order 0.63"], "forming": ["H–H 1.09 Å, order 0.33"], "charge_on_the_first_reactants_atoms_e": 0.06, "spin_on_them": 0.49, "structure_Å": "Sn 0.00 0.00 0.00; C -1.50 -1.29 -2.21; H -1.80 -2.28 -2.60; H -2.31 -0.58 -2.46; H -0.60 -0.98 -2.75; N -1.24 -1.37 -0.78; C -2.43 -1.72 -0.02; H -2.78 -2.74 -0.29; H -3.27 -1.03 -0.18; H -2.20 -1.73 1.06; C 0.58 -1.92 2.17; H 0.46 -2.22 3.23; H 1.79 -2.10 1.95; H 0.06 -2.62 1.50; N 0.23 -0.57 1.93; C 0.87 0.37 2.84; H 0.55 0.18 3.88; H 0.60 1.40 2.58; H 1.98 0.29 2.81; C -1.77 2.17 0.98; H -2.74 2.00 0.47; H -1.74 1.54 1.88; H -1.76 3.23 1.32; N -0.63 1.91 0.12; C -0.65 2.69 -1.10; H 0.20 2.42 -1.75; H -1.58 2.54 -1.69; H -0.57 3.77 -0.87; C 2.17 -1.25 -1.62; H 2.72 -1.11 -2.57; H 2.87 -1.70 -0.89; H 1.36 -1.97 -1.80; N 1.63 0.02 -1.16; C 2.67 0.99 -0.83; H 2.22 1.92 -0.45; H 3.26 1.24 -1.73; H 3.37 0.61 -0.06; H 2.86 -2.15 1.72"}], "lowest_complexes_found": [{"what": "the reactants' complex", "enthalpy_over_the_free_reactants_at_298_K_kJ_mol": {"ωB97M-V": -81.9, "PW6B95-D3(BJ)": -88.1, "PBE0-D3(BJ)": -82.1, "r²SCAN-D4": -101.4, "range": "19.5 kJ/mol, 22% of their mean size", "signs": "agree"}, "entropy_at_298_K_J_mol_K": -71.9, "parting": ["C–H 1.10 Å, order 0.95"], "forming": ["H–H 2.59 Å, order 0.00"], "other_bonds_between_the_two": ["Sn–H 1.71 Å, order 0.93"], "charge_on_the_first_reactants_atoms_e": 0.1, "spin_on_them": 1.0}]}], "rates": {"°C": [100, 200, 300, 400], "log10_rate_constant_cm3_per_molecule_and_s": {"ωB97M-V": [-11.6, -11.3, -11.0, -10.8], "PW6B95-D3(BJ)": [-10.3, -10.2, -10.1, -10.1], "PBE0-D3(BJ)": [-9.8, -9.8, -9.8, -9.8], "r²SCAN-D4": [-8.7, -8.7, -8.7, -8.8], "range": [2.9, 2.6, 2.3, 2.0]}, "ωB97M-V_log10_chance_per_collision": [-2.9, -2.7, -2.4, -2.3], "ωB97M-V_limited_at_300_°C_by": "a saddle", "ωB97M-V_tunnelling_factor_at_the_highest_saddle": [1.9, 1.5, 1.3, 1.2]}, "run_times": ["search over shapes, conformers and spins, with the learned potential OrbMol-v2, 2 runs (36 to 37 atoms): 261 to 274 s each on 16 vCPUs (AMD EPYC).", "ωB97X-D3(BJ) relaxations and vibrations, and single points in four functionals, in PySCF, 2 runs (36 to 37 atoms): 5,681 to 10,708 s each on 16 vCPUs (AMD EPYC).", "ωB97X-D3(BJ) relaxations and vibrations, and single points in four functionals, in PySCF, 2 runs (1 to 2 atoms): 3 to 8 s each on 4 vCPUs (AMD EPYC).", "search over shapes, conformers and spins, with the learned potential OrbMol-v2 (2 atoms): 12 s on 4 vCPUs (Intel Xeon).", "search for a reaction's path, with the learned potential OrbMol-v2, 2 runs (38 atoms): 2,327 to 2,363 s each on 16 vCPUs (AMD EPYC).", "a saddle search in PySCF, with no result as it passed its time limit: 60,004 s on 16 vCPUs (Intel Xeon).", "ωB97X-D3(BJ) saddle search and vibrations, and single points in four functionals, in PySCF (38 atoms): 8,525 s on 32 vCPUs (AMD EPYC).", "ωB97X-D3(BJ) relaxation of a complex, its vibrations, and single points in four functionals, in PySCF (38 atoms): 16,749 s on 16 vCPUs (AMD EPYC)."]}